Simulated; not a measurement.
{"material": "I4/mmm Ba₄Sb₂O(001) on Pbca HfO₂(010)", "family": "junctions of semiconductors and insulators", "design": {"substrate": "HfO2 Pbca", "film": "Ba4Sb2O", "fit": 1}, "method": "One abrupt interface between two stoichiometric slabs in vacuum, at 0 K, with the film strained to the substrate. Indices are on the axes of each space group's standard setting. Each crystal was relaxed beforehand in r²SCAN+rVV10 in VASP. The learned potential PET-MAD ranked its faces and endings, and with D3 chose the arrangement, and but for magnetic metals and some other magnets set the film's thinning and inner displacements and each slab's far face, which DFT holds as they are. r²SCAN+rVV10 in our DFT code (PAW, 480 eV, dipole correction) relaxed up to 6 Å on each side of the interface, and the same atoms of each slab alone, for up to three pairs of endings. The values are those of the pair with the highest work of separation less the cost of its two cuts, which is the potential's less what the bare slabs gain in DFT. Band edges are those of the unstrained bulk crystals in HSE06, plus any spin–orbit shift from r²SCAN in VASP, lined up by the atoms' potentials in each slab's middle, and followed to the interface along any field there.", "check_against_measurements": {"summary": "The valence offsets were compared with published measurements on 103 pairs, whatever face was measured, and the conduction offsets on 40, many of them derived from measured gaps. They were 0.91 and 0.93 eV off (root mean square). Half of the valence offsets were within 0.38 eV, but 19 missed by over 1 eV, and the worst by 3.9 eV. Sorted afterwards, those with a face that is said to be made neutral by a partly filled plane, or with a warning of a field, did no better than predicting no change, and those with a gap of over 6 eV were about 1.2 eV off. The work and the dipole are unchecked. About a fifth of the library was added after this comparison: most of its magnets, ordered alloys and semimetals, every crystal of over 24 atoms, and those with Pr, Nd or a noble gas.", "properties": {"valence offset": {"bar": "missed, with a mean error in a change of 0.92 eV, against a bar of 0.35 and 1.76 for predicting no change", "least_change_taken_as_resolved": "0.95 eV"}, "conduction offset": {"bar": "missed, with a mean error in a change of 0.70 eV, against a bar of 0.35 and 1.42 for predicting no change", "least_change_taken_as_resolved": "0.95 eV"}}}, "known_limit": "Our DFT code often warns that a k-mesh, which is shifted off Γ, lacks the crystal's symmetry. For 107 bulk crystals with that warning, the HSE06 gaps were within 0.1 eV of VASP's. Its effect on the slabs is untested.", "warnings": ["Nothing tests how far the two crystals would react in time, or whether this interface could be grown. Other faces, endings or oxygen contents can give very different values."], "substrate": {"formula": "HfO2", "space_group": "Pbca", "lattice_lengths_A": [5.037, 9.968, 5.214], "face": "(010)", "cells_in_the_ending": 1, "outer_planes_before_relaxing": "O₂, Hf₂ at 0.9 Å, O₂ at 1.8 Å, O₂ at 2.3 Å", "on_the_relaxed_bare_face": "each element's outermost atom lies at a depth of 0.0 Å for O and 1.0 Å for Hf", "hse06_gap_eV": 6.01, "r2scan_rvv10_gap_without_spin_orbit_coupling_eV": 4.88, "spin_orbit_coupling_included": true, "bare_ionisation_energy_eV": 8.65, "bare_electron_affinity_eV": 2.64}, "film": {"formula": "Ba4Sb2O", "space_group": "I4/mmm", "lattice_lengths_A": [5.251, 5.251, 18.231], "face": "(001)", "cells_in_the_ending": 1, "outer_planes_before_relaxing": "Ba, Sb at 0.6 Å", "on_the_relaxed_bare_face": "each element's outermost atom lies at a depth of 0.0 Å for Ba, 0.6 Å for Sb and 2.6 Å for O", "note": "The lattice lengths are the unstrained crystal's, and the bare levels the strained film's.", "hse06_gap_eV": 0.96, "r2scan_rvv10_gap_without_spin_orbit_coupling_eV": 0.91, "spin_orbit_coupling_included": true, "bare_ionisation_energy_eV": 3.29, "bare_electron_affinity_eV": 2.34}, "fit": "1 cell of Ba₄Sb₂O(001) on 1 of HfO₂(010), with [100] along [100], in 26.3 Å² and 69 atoms; the film is strained by −0.7% and −4.1% in the plane and +1.7% along its normal", "values": {"valence_offset_eV": 4.56, "conduction_offset_eV": -0.49, "work_of_separation_J_per_m2": 1.02, "shortest_distance_across_A": 2.52, "interface_dipole_eV": -0.8, "alignment": "straddling (type I), with the lower conduction edge in Ba₄Sb₂O and the higher valence edge in Ba₄Sb₂O"}, "standard_errors": {}, "definitions": {"valence_offset_eV": "The film's valence edge less the substrate's.", "conduction_offset_eV": "The film's conduction edge less the substrate's.", "work_of_separation_J_per_m2": "The energy to part the interface into two relaxed slabs, with the film still strained.", "shortest_distance_across_A": "The shortest distance between an atom of the substrate and one of the film.", "interface_dipole_eV": "How far joining raises the film's levels against the substrate's, from where a common vacuum level puts them."}, "search": ["the learned potential PET-MAD, with D3's dispersion, relaxed 32 placings, and has a work of separation of 1.05 J/m² for this one", "HfO₂ ends, before relaxing and in one cell of its face, in O₂, Hf₂ at 0.9 Å, O₂ at 1.8 Å, O₂ at 2.3 Å", "Ba₄Sb₂O ends, before relaxing and in one cell of its face, in Ba, Sb at 0.6 Å"], "other_endings": [], "bonding": "shortest distance across 2.52 Å (Ba–O, the film's atom first); contacts within 1.17 times their covalent radii and 0.7 Å of both atoms' shortest: Ba–O 7.6 per nm² at 2.52–2.59 Å, Sb–Hf 3.8 per nm² at 3.67 Å", "structure": {"cell_A": [[5.037, 0.0, 0.0], [0.0, 5.214, 0.0], [0.0, 0.0, 60.48]], "symbols": "O O Hf Hf O O O O Hf Hf O O O O Hf Hf O O O O Hf Hf O O O O Hf Hf O O O O Hf Hf O O O O Hf Hf O O O O Hf Hf O O Ba Sb Ba Ba O Sb Ba Ba Sb Ba Ba O Sb Ba Ba Sb Ba Ba O Sb Ba", "substrate_atoms": 48, "positions_from_the_learned_potential_A": [[4.57, 4.41, 6.86], [2.06, 3.42, 6.86], [3.69, 2.94, 7.87], [1.17, 4.88, 7.87], [2.49, 1.2, 8.68], [5.0, 1.41, 8.68], [2.56, 3.92, 9.29], [0.04, 3.9, 9.29], [1.27, 2.38, 10.12], [3.79, 0.23, 10.12], [0.63, 0.66, 11.07], [3.15, 1.95, 11.07], [3.17, 4.57, 11.88], [0.65, 3.25, 11.88], [3.81, 2.79, 12.82], [1.29, 5.03, 12.82], [5.02, 1.24, 13.74], [2.51, 1.36, 13.74], [0.01, 3.97, 14.21], [2.53, 3.85, 14.21], [1.23, 2.42, 15.12], [3.75, 0.18, 15.12], [1.86, 0.64, 16.05], [4.37, 1.96, 16.05], [4.37, 4.57, 16.87], [1.86, 3.25, 16.87], [3.75, 2.79, 17.81], [1.23, 5.03, 17.81], [2.53, 1.24, 18.72], [0.01, 1.36, 18.72], [2.51, 3.97, 19.19], [5.02, 3.85, 19.19], [1.29, 2.42, 20.1], [3.81, 0.18, 20.1], [0.64, 0.65, 21.09], [3.16, 1.96, 21.09], [3.14, 4.56, 21.89], [0.63, 3.26, 21.91], [3.79, 2.83, 22.78], [1.28, 5.0, 22.79], [0.0, 1.29, 23.67], [2.55, 1.31, 23.68], [0.01, 4.01, 24.33], [2.54, 3.84, 24.31], [1.22, 2.32, 24.98], [3.74, 0.33, 25.11], [2.25, 1.07, 26.18], [4.81, 1.63, 26.18], [1.04, 1.28, 53.62], [3.55, 3.89, 53.02], [1.03, 3.88, 50.59], [3.56, 1.28, 50.53], [1.04, 1.28, 50.98], [3.56, 3.88, 47.87], [1.04, 1.28, 47.25], [3.56, 3.88, 44.34], [1.04, 1.28, 43.73], [3.56, 1.28, 41.16], [1.04, 3.88, 41.17], [3.56, 3.88, 41.16], [1.04, 1.28, 38.6], [3.56, 3.88, 37.98], [1.04, 1.28, 35.07], [3.56, 3.88, 34.46], [1.04, 3.89, 31.95], [3.55, 1.31, 31.86], [1.03, 1.27, 32.36], [3.56, 3.91, 29.36], [1.01, 1.19, 28.51]], "relaxed_positions_A": [[4.57, 4.41, 6.86], [2.06, 3.42, 6.86], [3.69, 2.94, 7.87], [1.17, 4.88, 7.87], [2.49, 1.2, 8.68], [5.0, 1.41, 8.68], [2.56, 3.92, 9.29], [0.04, 3.9, 9.29], [1.27, 2.38, 10.12], [3.79, 0.23, 10.12], [0.63, 0.66, 11.07], [3.15, 1.95, 11.07], [3.17, 4.57, 11.88], [0.65, 3.25, 11.88], [3.81, 2.79, 12.82], [1.29, 5.03, 12.82], [5.02, 1.24, 13.74], [2.51, 1.36, 13.74], [0.01, 3.97, 14.21], [2.53, 3.85, 14.21], [1.23, 2.42, 15.12], [3.75, 0.18, 15.12], [1.86, 0.64, 16.05], [4.37, 1.96, 16.05], [4.37, 4.57, 16.87], [1.86, 3.25, 16.87], [3.75, 2.79, 17.81], [1.23, 5.03, 17.81], [2.53, 1.24, 18.72], [0.01, 1.36, 18.72], [2.51, 3.97, 19.19], [5.02, 3.85, 19.19], [1.29, 2.42, 20.1], [3.81, 0.18, 20.1], [0.67, 0.64, 21.03], [3.18, 1.96, 21.04], [3.16, 4.56, 21.84], [0.66, 3.25, 21.87], [3.79, 2.82, 22.8], [1.28, 5.01, 22.8], [0.01, 1.27, 23.64], [2.56, 1.3, 23.66], [-0.02, 4.01, 24.24], [2.51, 3.84, 24.22], [1.21, 2.34, 24.94], [3.72, 0.29, 25.22], [2.11, 1.01, 26.1], [4.7, 1.74, 26.1], [0.98, 1.41, 52.92], [3.5, 4.02, 52.32], [0.97, 4.02, 49.89], [3.5, 1.41, 49.83], [0.98, 1.42, 50.28], [3.5, 4.02, 47.17], [0.98, 1.41, 46.55], [3.5, 4.02, 43.64], [0.98, 1.41, 43.03], [3.5, 1.41, 40.46], [0.98, 4.02, 40.46], [3.5, 4.02, 40.46], [0.98, 1.41, 37.9], [3.5, 4.02, 37.28], [0.98, 1.41, 34.37], [3.5, 4.02, 33.76], [0.98, 4.01, 31.3], [3.49, 1.43, 31.23], [0.97, 1.39, 31.54], [3.5, 4.01, 28.56], [0.94, 1.3, 28.32]], "largest_force_eV_per_A": 0.049}, "run_times": ["structure search with the learned potential PET-MAD and D3 (69 atoms): 151 s on 16 vCPUs (Intel Xeon).", "r²SCAN+rVV10 potentials and edges of a bulk crystal in our DFT code, 2 runs (7 to 24 atoms): 7 to 12 s each on 16 vCPUs (AMD EPYC, Intel Xeon).", "HSE06 band edges of a bulk crystal in our DFT code (24 atoms): 25 s on 60 vCPUs (AMD EPYC).", "HSE06 band edges of a bulk crystal in our DFT code (7 atoms): 7 s on 16 vCPUs (AMD EPYC).", "r²SCAN+rVV10 relaxation of a slab in our DFT code, 3 runs (21 to 69 atoms): 44 to 632 s each on 16 vCPUs (AMD EPYC, Intel Xeon).", "r²SCAN+rVV10 single point of a slab in our DFT code, 3 runs (21 to 69 atoms): 12 to 61 s each on 16 vCPUs (AMD EPYC)."]}